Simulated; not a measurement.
{"series": "Ordered monolayers: R–COOH → RCOO* + H*; bare α-Al₂O₃(1-102); 4.11 molecules per nm²", "what_changes": "the tail", "about": "These values are gathered from the members' own records, and the series may have further members that aren't given here. A pair of members is compared in the methods that have both. The methods disagree on it if two put it in opposite orders, each by more than any stated margin, and it's otherwise too close to tell if one is within that margin. Signs are counted likewise. A percentage is null where the mean size is within the margin. Agreement between methods doesn't show that they're right.", "quantities": [{"quantity": "the energy of the equation, per molecule, in eV", "methods_and_checks": ["Plane-wave PAW DFT in VASP 6.6.1, at 0 K with no vibrations. rev-vdW-DF2 relaxed the structures, and r²SCAN+rVV10, optB88-vdW and BEEF-vdW are single points on those. These calculations missed our marks against measured monolayers, as their changes of work function are off by 69 to 87%, mostly too negative, and their energies are unchecked. A second, harder search of 55 random layers found a packing over 0.1 eV lower for 3 of them, by up to 0.3 eV (16%). It moved their changes of work function, which depend strongly on the packing, by about 0.14 eV (12%) on average, and by up to 1.6 eV."], "members": [{"member": "R = butyl", "rev-vdW-DF2": -3.24, "r²SCAN+rVV10": -3.48, "optB88-vdW": -3.5, "BEEF-vdW": -2.87}, {"member": "R = phenyl", "rev-vdW-DF2": -3.28, "r²SCAN+rVV10": -3.57, "optB88-vdW": -3.55, "BEEF-vdW": -2.89}, {"member": "R = octyl", "rev-vdW-DF2": -3.57, "r²SCAN+rVV10": -3.83, "optB88-vdW": -3.98, "BEEF-vdW": -3.1}, {"member": "R = dodecyl", "rev-vdW-DF2": -3.92, "r²SCAN+rVV10": -4.19, "optB88-vdW": -4.47, "BEEF-vdW": -3.35}, {"member": "R = octadecyl", "rev-vdW-DF2": -4.47, "r²SCAN+rVV10": -4.78, "optB88-vdW": -5.24, "BEEF-vdW": -3.66}], "agreement": {"margin": 0.1, "all methods": {"on_each_member's_sign": {"agree": 5, "disagree": 0}, "on_each_pair's_order": {"agree": 9, "disagree": 0, "too_close_to_tell": 1}}, "r²SCAN+rVV10 against rev-vdW-DF2": {"on_each_member's_sign": {"agree": 5, "disagree": 0}, "on_each_pair's_order": {"agree": 9, "disagree": 0, "too_close_to_tell": 1}, "mean_difference": -0.274, "mean_absolute_difference_as_percent_of_the_mean_size": 7.4, "mean_absolute_difference_in_changes_between_members_as_percent_of_their_mean_size": 5.5}, "optB88-vdW against rev-vdW-DF2": {"on_each_member's_sign": {"agree": 5, "disagree": 0}, "on_each_pair's_order": {"agree": 9, "disagree": 0, "too_close_to_tell": 1}, "mean_difference": -0.452, "mean_absolute_difference_as_percent_of_the_mean_size": 12.2, "mean_absolute_difference_in_changes_between_members_as_percent_of_their_mean_size": 41.9}, "BEEF-vdW against rev-vdW-DF2": {"on_each_member's_sign": {"agree": 5, "disagree": 0}, "on_each_pair's_order": {"agree": 9, "disagree": 0, "too_close_to_tell": 1}, "mean_difference": 0.522, "mean_absolute_difference_as_percent_of_the_mean_size": 14.1, "mean_absolute_difference_in_changes_between_members_as_percent_of_their_mean_size": 34.2}}}, {"quantity": "the change of work function, in eV", "methods_and_checks": ["Plane-wave PAW DFT in VASP 6.6.1, at 0 K with no vibrations. rev-vdW-DF2 relaxed the structures, and r²SCAN+rVV10, optB88-vdW and BEEF-vdW are single points on those. These calculations missed our marks against measured monolayers, as their changes of work function are off by 69 to 87%, mostly too negative, and their energies are unchecked. A second, harder search of 55 random layers found a packing over 0.1 eV lower for 3 of them, by up to 0.3 eV (16%). It moved their changes of work function, which depend strongly on the packing, by about 0.14 eV (12%) on average, and by up to 1.6 eV."], "members": [{"member": "R = butyl", "rev-vdW-DF2": -1.47, "r²SCAN+rVV10": -1.46, "optB88-vdW": -1.47, "BEEF-vdW": -1.38}, {"member": "R = phenyl", "rev-vdW-DF2": -2.0, "r²SCAN+rVV10": -2.0, "optB88-vdW": -2.01, "BEEF-vdW": -1.92}, {"member": "R = octyl", "rev-vdW-DF2": -1.45, "r²SCAN+rVV10": -1.44, "optB88-vdW": -1.45, "BEEF-vdW": -1.36}, {"member": "R = dodecyl", "rev-vdW-DF2": -1.42, "r²SCAN+rVV10": -1.41, "optB88-vdW": -1.42, "BEEF-vdW": -1.34}, {"member": "R = octadecyl", "rev-vdW-DF2": -1.38, "r²SCAN+rVV10": -1.37, "optB88-vdW": -1.38, "BEEF-vdW": -1.29}], "agreement": {"margin": 0.3, "all methods": {"on_each_member's_sign": {"agree": 5, "disagree": 0}, "on_each_pair's_order": {"agree": 4, "disagree": 0, "too_close_to_tell": 6}}, "r²SCAN+rVV10 against rev-vdW-DF2": {"on_each_member's_sign": {"agree": 5, "disagree": 0}, "on_each_pair's_order": {"agree": 4, "disagree": 0, "too_close_to_tell": 6}, "mean_difference": 0.008, "mean_absolute_difference_as_percent_of_the_mean_size": 0.5, "mean_absolute_difference_in_changes_between_members_as_percent_of_their_mean_size": null}, "optB88-vdW against rev-vdW-DF2": {"on_each_member's_sign": {"agree": 5, "disagree": 0}, "on_each_pair's_order": {"agree": 4, "disagree": 0, "too_close_to_tell": 6}, "mean_difference": -0.002, "mean_absolute_difference_as_percent_of_the_mean_size": 0.1, "mean_absolute_difference_in_changes_between_members_as_percent_of_their_mean_size": null}, "BEEF-vdW against rev-vdW-DF2": {"on_each_member's_sign": {"agree": 5, "disagree": 0}, "on_each_pair's_order": {"agree": 4, "disagree": 0, "too_close_to_tell": 6}, "mean_difference": 0.086, "mean_absolute_difference_as_percent_of_the_mean_size": 5.6, "mean_absolute_difference_in_changes_between_members_as_percent_of_their_mean_size": null}}}]}